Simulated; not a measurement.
{"material": "Cc Cu₂SiS₃(010) on C222₁ Y₃TaO₇(100)", "family": "junctions of semiconductors and insulators", "design": {"substrate": "Y3TaO7", "film": "Cu2SiS3", "fit": 1}, "method": "One abrupt interface between two stoichiometric slabs in vacuum, at 0 K, with the film strained to the substrate. Indices are on the axes of each space group's standard setting. Each crystal was relaxed beforehand in r²SCAN+rVV10 in VASP. The learned potential PET-MAD ranked its faces and endings, and with D3 chose the arrangement, and but for magnetic metals and some other magnets set the film's thinning and inner displacements and each slab's far face, which DFT holds as they are. r²SCAN+rVV10 in our DFT code (PAW, 480 eV, dipole correction) relaxed up to 6 Å on each side of the interface, and the same atoms of each slab alone, for up to three pairs of endings. The values are those of the pair with the highest work of separation less the cost of its two cuts, which is the potential's less what the bare slabs gain in DFT. Band edges are those of the unstrained bulk crystals in HSE06, plus any spin–orbit shift from r²SCAN in VASP, lined up by the atoms' potentials in each slab's middle, and followed to the interface along any field there.", "check_against_measurements": {"summary": "The valence offsets were compared with published measurements on 103 pairs, whatever face was measured, and the conduction offsets on 40, many of them derived from measured gaps. They were 0.91 and 0.93 eV off (root mean square). Half of the valence offsets were within 0.38 eV, but 19 missed by over 1 eV, and the worst by 3.9 eV. Sorted afterwards, those with a face that is said to be made neutral by a partly filled plane, or with a warning of a field, did no better than predicting no change, and those with a gap of over 6 eV were about 1.2 eV off. The work and the dipole are unchecked. About a fifth of the library was added after this comparison: most of its magnets, ordered alloys and semimetals, every crystal of over 24 atoms, and those with Pr, Nd or a noble gas.", "properties": {"valence offset": {"bar": "missed, with a mean error in a change of 0.92 eV, against a bar of 0.35 and 1.76 for predicting no change", "least_change_taken_as_resolved": "0.95 eV"}, "conduction offset": {"bar": "missed, with a mean error in a change of 0.70 eV, against a bar of 0.35 and 1.42 for predicting no change", "least_change_taken_as_resolved": "0.95 eV"}}}, "known_limit": "Our DFT code often warns that a k-mesh, which is shifted off Γ, lacks the crystal's symmetry. For 107 bulk crystals with that warning, the HSE06 gaps were within 0.1 eV of VASP's. Its effect on the slabs is untested.", "warnings": ["Nothing tests how far the two crystals would react in time, or whether this interface could be grown. Other faces, endings or oxygen contents can give very different values."], "caution": "Some of these results are doubtful; see the notes after them.", "substrate": {"formula": "Y3TaO7", "space_group": "C222_1", "lattice_lengths_A": [7.451, 10.467, 7.424], "face": "(100)", "cells_in_the_ending": 1, "outer_planes_before_relaxing": "YO, YO at 0.6 Å, O₂ at 0.8 Å, YTa₂O₆ at 2.2 Å (the cut goes through a plane of Y₂O₄, and leaves it partly filled, with YO)", "on_the_relaxed_bare_face": "each element's outermost atom lies at a depth of 0.0 Å for O, 0.2 Å for Y and 1.9 Å for Ta", "hse06_gap_eV": 5.07, "r2scan_rvv10_gap_without_spin_orbit_coupling_eV": 4.06, "spin_orbit_coupling_included": true, "bare_ionisation_energy_eV": 5.73, "bare_electron_affinity_eV": 0.67}, "film": {"formula": "Cu2SiS3", "space_group": "Cc", "lattice_lengths_A": [6.284, 11.067, 6.266], "face": "(010)", "cells_in_the_ending": 1, "outer_planes_before_relaxing": "CuSiS₂, Cu₂S₂ at 1.9 Å", "on_the_relaxed_bare_face": "each element's outermost atom lies at a depth of 0.0 Å for S, 0.8 Å for Cu and 0.8 Å for Si", "note": "The lattice lengths are the unstrained crystal's, and the bare levels the strained film's.", "hse06_gap_eV": 2.51, "r2scan_rvv10_gap_without_spin_orbit_coupling_eV": 1.66, "spin_orbit_coupling_included": true, "bare_ionisation_energy_eV": 6.05, "bare_electron_affinity_eV": 3.55}, "fit": "2 cells of Cu₂SiS₃(010) on 1 of Y₃TaO₇(100), with [101] along [001], in 77.7 Å² and 206 atoms; the film is strained by +2.9% and +1.0% in the plane and −1.7% along its normal", "values": {"valence_offset_eV": 1.84, "conduction_offset_eV": -0.72, "work_of_separation_J_per_m2": 1.13, "shortest_distance_across_A": 1.64, "interface_dipole_eV": 2.16, "alignment": "straddling (type I), with the lower conduction edge in Cu₂SiS₃ and the higher valence edge in Cu₂SiS₃"}, "standard_errors": {}, "definitions": {"valence_offset_eV": "The film's valence edge less the substrate's.", "conduction_offset_eV": "The film's conduction edge less the substrate's.", "work_of_separation_J_per_m2": "The energy to part the interface into two relaxed slabs, with the film still strained.", "shortest_distance_across_A": "The shortest distance between an atom of the substrate and one of the film.", "interface_dipole_eV": "How far joining raises the film's levels against the substrate's, from where a common vacuum level puts them."}, "search": ["the learned potential PET-MAD, with D3's dispersion, relaxed 64 placings of 2 pairs of endings, and has a work of separation of 1.17 J/m² for this one", "Y₃TaO₇ ends, before relaxing and in one cell of its face, in YO, YO at 0.6 Å, O₂ at 0.8 Å, YTa₂O₆ at 2.2 Å (the cut goes through a plane of Y₂O₄, and leaves it partly filled, with YO)", "Cu₂SiS₃ ends, before relaxing and in one cell of its face, in CuSiS₂, Cu₂S₂ at 1.9 Å"], "other_endings": ["in the same DFT with Y₃TaO₇ ending in Y₂, O₄ at 0.5 Å, YTa₂O₆ at 2.0 Å, Y at 2.2 Å (the cut goes through a plane of Y₄O₂, and leaves it partly filled, with Y₂), which ranks 0.25 J/m² behind: valence offset +1.13 eV, conduction offset −1.43 eV, dipole +1.56 eV and work of separation 0.97 J/m², with a bare ionisation energy of 5.62 eV for Y₃TaO₇ and Si–O nearest across (its joined cell's furthest atom, of Si, moved 1.04 Å; less sure, for a rearranged bare slab)"], "bonding": "shortest distance across 1.64 Å (Si–O, the film's atom first); contacts within 1.17 times their covalent radii and 0.7 Å of both atoms' shortest: Si–O 1.3 per nm² at 1.64 Å, Cu–O 1.3 per nm² at 1.93 Å, S–Y 2.6 per nm² at 2.85–2.90 Å, Cu–Y 2.6 per nm² at 3.46–3.50 Å", "structure": {"cell_A": [[7.424, 0.0, 0.0], [0.0, 10.467, 0.0], [0.0, 0.0, 53.76]], "symbols": "O Y Y O O O Y Ta O O O O O O Ta Y O O O O Y Y Y Y O O O O Y Ta O O O O O O Ta Y O O O O Y Y Y Y O O O O Y Ta O O O O O O Ta Y O O O O Y Y Y Y O O O O Y Ta O O O O O O Ta Y O O O O Y Y Y Y O O O O Y Ta O O O O O O Ta Y O O O Y Y O S S Si Cu S Cu Cu S Cu Si S S S S Si Cu S Cu Cu S Cu Si S S S S Si Cu S Cu Cu S Cu Si S S S S Si Cu S Cu Cu S Cu Si S S S S Si Cu S Cu Cu S Cu Si S S S S Si Cu S Cu Cu S Cu Si S S S S Si Cu S Cu Cu S Cu Si S S S S Si Cu S Cu Cu S Cu Si S S", "substrate_atoms": 110, "positions_from_the_learned_potential_A": [[3.77, 9.03, 6.55], [2.03, 7.79, 6.79], [5.39, 7.5, 6.91], [0.13, 6.5, 6.98], [3.51, 6.34, 7.04], [4.54, 3.68, 7.55], [3.72, 10.34, 8.47], [3.82, 4.97, 8.49], [1.89, 1.14, 8.56], [5.85, 8.8, 8.42], [1.84, 4.64, 8.45], [5.58, 5.99, 8.61], [1.73, 8.83, 8.56], [5.5, 1.01, 8.85], [0.07, 5.37, 8.65], [7.42, 10.43, 8.97], [7.05, 3.77, 9.53], [0.27, 6.44, 10.13], [3.79, 3.91, 10.16], [3.56, 6.52, 10.13], [1.8, 2.71, 10.08], [5.55, 7.63, 10.34], [5.46, 2.42, 10.48], [1.97, 7.98, 10.61], [0.2, 1.31, 10.82], [7.22, 9.14, 10.83], [3.35, 1.37, 11.03], [3.98, 9.22, 10.76], [3.68, 5.2, 12.08], [3.71, 0.0, 12.3], [1.86, 6.69, 12.31], [5.57, 3.78, 12.31], [1.86, 9.76, 12.31], [5.57, 0.7, 12.31], [1.86, 3.88, 12.31], [5.57, 6.58, 12.31], [0.0, 0.0, 12.31], [0.0, 5.23, 12.5], [7.12, 9.13, 13.68], [0.31, 1.34, 13.68], [3.9, 9.18, 13.83], [3.52, 1.29, 13.83], [1.8, 8.03, 14.04], [5.62, 2.43, 14.04], [5.51, 7.67, 14.3], [1.91, 2.8, 14.3], [0.19, 6.52, 14.51], [7.24, 3.95, 14.51], [3.4, 6.57, 14.66], [4.02, 3.9, 14.66], [3.71, 0.0, 15.84], [3.71, 5.23, 16.02], [1.86, 1.45, 16.03], [5.57, 9.01, 16.03], [1.86, 4.53, 16.03], [5.57, 5.94, 16.03], [1.86, 9.12, 16.03], [5.57, 1.35, 16.03], [0.0, 5.23, 16.04], [0.0, 0.0, 16.23], [7.12, 3.9, 17.4], [0.31, 6.57, 17.4], [3.9, 3.95, 17.56], [3.52, 6.52, 17.56], [1.8, 2.8, 17.77], [5.62, 7.67, 17.77], [5.51, 2.43, 18.02], [1.91, 8.03, 18.02], [0.19, 1.29, 18.23], [7.24, 9.18, 18.23], [3.4, 1.34, 18.39], [4.02, 9.13, 18.39], [3.71, 5.23, 19.56], [3.7, 10.46, 19.73], [1.82, 6.66, 19.73], [5.52, 3.78, 19.82], [1.85, 9.71, 19.77], [5.58, 0.65, 19.76], [1.91, 3.85, 19.86], [5.61, 6.59, 19.74], [0.02, 0.03, 19.75], [0.03, 5.19, 20.02], [7.19, 9.23, 21.32], [0.36, 1.38, 21.05], [3.92, 9.14, 21.25], [3.51, 1.29, 21.25], [1.77, 7.96, 21.47], [5.63, 2.38, 21.56], [5.62, 7.65, 21.72], [1.93, 2.72, 21.99], [0.17, 6.47, 21.92], [7.27, 3.85, 22.06], [3.5, 6.4, 21.8], [4.09, 3.71, 22.55], [3.74, 10.42, 23.15], [3.65, 5.37, 23.32], [1.83, 1.14, 23.46], [5.35, 8.78, 23.63], [1.89, 4.64, 23.56], [5.56, 5.88, 23.46], [1.95, 8.86, 23.53], [5.66, 1.03, 23.22], [7.39, 5.02, 23.61], [0.03, 10.36, 23.46], [6.94, 3.93, 24.99], [0.25, 6.61, 24.76], [3.52, 6.61, 24.83], [5.67, 7.42, 25.18], [1.81, 7.84, 25.41], [7.27, 9.08, 25.62], [7.24, 8.37, 47.21], [3.31, 8.42, 47.1], [1.55, 7.54, 46.45], [5.29, 7.59, 46.41], [1.58, 5.79, 45.31], [3.43, 4.37, 45.27], [7.11, 4.45, 45.18], [1.54, 0.58, 45.04], [1.53, 7.1, 43.43], [5.39, 7.07, 43.36], [7.05, 8.38, 43.32], [3.51, 8.34, 43.27], [1.64, 0.49, 41.6], [1.48, 5.78, 41.52], [7.25, 4.48, 41.51], [7.08, 9.73, 41.48], [3.38, 8.46, 39.83], [1.51, 1.88, 39.76], [1.51, 7.11, 39.66], [7.09, 8.46, 39.59], [7.09, 4.5, 37.93], [7.25, 9.71, 37.91], [1.48, 0.55, 37.9], [1.64, 5.72, 37.82], [7.21, 8.34, 36.16], [3.33, 8.4, 36.08], [1.68, 7.09, 36.07], [5.23, 7.11, 36.04], [1.52, 5.84, 34.39], [3.36, 4.5, 34.31], [7.08, 4.5, 34.22], [1.52, 0.61, 34.15], [1.52, 7.11, 32.49], [5.39, 7.09, 32.46], [7.04, 8.4, 32.46], [3.5, 8.34, 32.38], [1.64, 0.46, 30.73], [1.47, 5.77, 30.67], [7.25, 4.44, 30.59], [7.09, 9.67, 30.57], [3.4, 8.47, 28.93], [1.52, 1.77, 28.85], [1.53, 7.15, 28.77], [7.17, 8.54, 28.62], [7.11, 4.11, 26.9], [7.16, 9.97, 26.99], [1.52, 0.66, 26.87], [1.63, 5.54, 27.15], [3.53, 3.13, 47.21], [7.02, 3.19, 47.1], [5.27, 2.3, 46.45], [1.57, 2.35, 46.41], [5.29, 0.56, 45.31], [7.14, 9.6, 45.27], [3.4, 9.68, 45.18], [5.25, 5.82, 45.04], [5.24, 1.87, 43.43], [1.68, 1.84, 43.36], [3.33, 3.15, 43.32], [7.23, 3.11, 43.27], [5.35, 5.72, 41.6], [5.19, 0.55, 41.52], [3.54, 9.71, 41.51], [3.37, 4.49, 41.48], [7.09, 3.23, 39.83], [5.22, 7.11, 39.76], [5.22, 1.88, 39.66], [3.38, 3.23, 39.59], [3.38, 9.73, 37.93], [3.54, 4.48, 37.91], [5.19, 5.78, 37.9], [5.36, 0.49, 37.82], [3.5, 3.1, 36.16], [7.05, 3.17, 36.08], [5.4, 1.86, 36.07], [1.52, 1.88, 36.04], [5.24, 0.61, 34.39], [7.08, 9.73, 34.31], [3.36, 9.73, 34.22], [5.23, 5.84, 34.15], [5.23, 1.88, 32.49], [1.68, 1.86, 32.46], [3.33, 3.16, 32.46], [7.21, 3.11, 32.38], [5.39, 5.74, 30.71], [5.21, 0.51, 30.67], [3.54, 9.71, 30.63], [3.37, 4.51, 30.46], [7.13, 3.14, 28.93], [5.34, 7.26, 28.87], [5.35, 1.7, 28.73], [3.46, 2.98, 28.79], [3.46, 10.14, 27.42], [3.41, 4.84, 27.91], [5.25, 5.59, 27.31], [5.38, 0.62, 26.75]], "relaxed_positions_A": [[3.77, 9.03, 6.55], [2.03, 7.79, 6.79], [5.39, 7.5, 6.91], [0.13, 6.5, 6.98], [3.51, 6.34, 7.04], [4.54, 3.68, 7.55], [3.72, 10.34, 8.47], [3.82, 4.97, 8.49], [1.89, 1.14, 8.56], [5.85, 8.8, 8.42], [1.84, 4.64, 8.45], [5.58, 5.99, 8.61], [1.73, 8.83, 8.56], [5.5, 1.01, 8.85], [0.07, 5.37, 8.65], [7.42, 10.43, 8.97], [7.05, 3.77, 9.53], [0.27, 6.44, 10.13], [3.79, 3.91, 10.16], [3.56, 6.52, 10.13], [1.8, 2.71, 10.08], [5.55, 7.63, 10.34], [5.46, 2.42, 10.48], [1.97, 7.98, 10.61], [0.2, 1.31, 10.82], [7.22, 9.14, 10.83], [3.35, 1.37, 11.03], [3.98, 9.22, 10.76], [3.68, 5.2, 12.08], [3.71, 0.0, 12.3], [1.86, 6.69, 12.31], [5.57, 3.78, 12.31], [1.86, 9.76, 12.31], [5.57, 0.7, 12.31], [1.86, 3.88, 12.31], [5.57, 6.58, 12.31], [0.0, 0.0, 12.31], [0.0, 5.23, 12.5], [7.12, 9.13, 13.68], [0.31, 1.34, 13.68], [3.9, 9.18, 13.83], [3.52, 1.29, 13.83], [1.8, 8.03, 14.04], [5.62, 2.43, 14.04], [5.51, 7.67, 14.3], [1.91, 2.8, 14.3], [0.19, 6.52, 14.51], [7.24, 3.95, 14.51], [3.4, 6.57, 14.66], [4.02, 3.9, 14.66], [3.71, 0.0, 15.84], [3.71, 5.23, 16.02], [1.86, 1.45, 16.03], [5.57, 9.01, 16.03], [1.86, 4.53, 16.03], [5.57, 5.94, 16.03], [1.86, 9.12, 16.03], [5.57, 1.35, 16.03], [0.0, 5.23, 16.04], [0.0, 0.0, 16.23], [7.12, 3.9, 17.4], [0.31, 6.57, 17.4], [3.9, 3.95, 17.56], [3.52, 6.52, 17.56], [1.8, 2.8, 17.77], [5.62, 7.67, 17.77], [5.51, 2.43, 18.02], [1.91, 8.03, 18.02], [0.19, 1.29, 18.23], [7.24, 9.18, 18.23], [3.4, 1.34, 18.39], [4.02, 9.13, 18.39], [3.71, 5.23, 19.56], [3.7, 10.46, 19.74], [1.82, 6.67, 19.72], [5.52, 3.77, 19.81], [1.85, 9.72, 19.76], [5.57, 0.65, 19.76], [1.91, 3.85, 19.85], [5.61, 6.59, 19.74], [0.01, 0.03, 19.76], [0.03, 5.19, 20.02], [7.18, 9.22, 21.3], [0.36, 1.37, 21.05], [3.92, 9.13, 21.25], [3.51, 1.29, 21.24], [1.77, 7.97, 21.46], [5.63, 2.38, 21.55], [5.61, 7.64, 21.72], [1.93, 2.73, 21.98], [0.17, 6.47, 21.92], [7.26, 3.86, 22.04], [3.49, 6.4, 21.8], [4.08, 3.7, 22.55], [3.73, 10.42, 23.15], [3.66, 5.37, 23.32], [1.82, 1.14, 23.45], [5.36, 8.79, 23.62], [1.89, 4.65, 23.54], [5.56, 5.88, 23.45], [1.94, 8.87, 23.53], [5.65, 1.02, 23.2], [7.39, 5.03, 23.6], [0.03, 10.37, 23.44], [6.96, 3.94, 24.99], [0.24, 6.63, 24.74], [3.52, 6.64, 24.8], [5.66, 7.44, 25.18], [1.8, 7.85, 25.4], [7.27, 9.1, 25.62], [7.26, 8.32, 47.23], [3.32, 8.37, 47.13], [1.57, 7.49, 46.47], [5.3, 7.54, 46.43], [1.59, 5.75, 45.33], [3.44, 4.32, 45.3], [7.13, 4.4, 45.2], [1.55, 0.54, 45.06], [1.54, 7.06, 43.46], [5.41, 7.02, 43.39], [7.06, 8.34, 43.34], [3.53, 8.29, 43.29], [1.66, 0.44, 41.62], [1.49, 5.74, 41.54], [7.27, 4.43, 41.53], [7.1, 9.68, 41.51], [3.4, 8.42, 39.85], [1.52, 1.83, 39.78], [1.52, 7.07, 39.68], [7.11, 8.41, 39.61], [7.1, 4.45, 37.96], [7.26, 9.66, 37.93], [1.49, 0.5, 37.92], [1.66, 5.68, 37.84], [7.23, 8.29, 36.18], [3.35, 8.35, 36.1], [1.7, 7.05, 36.09], [5.24, 7.06, 36.06], [1.54, 5.8, 34.41], [3.38, 4.45, 34.34], [7.09, 4.45, 34.24], [1.54, 0.56, 34.17], [1.54, 7.07, 32.52], [5.41, 7.05, 32.49], [7.06, 8.35, 32.48], [3.52, 8.3, 32.4], [1.66, 0.42, 30.75], [1.47, 5.74, 30.68], [7.27, 4.39, 30.61], [7.11, 9.64, 30.6], [3.41, 8.44, 28.94], [1.54, 1.77, 28.88], [1.52, 7.11, 28.77], [7.17, 8.53, 28.62], [7.11, 4.11, 26.91], [7.16, 9.97, 27.0], [1.52, 0.66, 26.89], [1.62, 5.52, 27.13], [3.55, 3.09, 47.23], [7.04, 3.14, 47.13], [5.28, 2.26, 46.47], [1.59, 2.31, 46.43], [5.31, 0.52, 45.33], [7.16, 9.56, 45.3], [3.42, 9.64, 45.2], [5.26, 5.77, 45.06], [5.26, 1.82, 43.46], [1.7, 1.79, 43.39], [3.35, 3.1, 43.34], [7.24, 3.06, 43.29], [5.37, 5.68, 41.62], [5.21, 0.5, 41.54], [3.56, 9.67, 41.53], [3.39, 4.45, 41.51], [7.11, 3.18, 39.85], [5.24, 7.07, 39.78], [5.23, 1.84, 39.68], [3.39, 3.18, 39.61], [3.39, 9.68, 37.96], [3.55, 4.43, 37.93], [5.2, 5.73, 37.92], [5.37, 0.45, 37.84], [3.51, 3.06, 36.18], [7.06, 3.12, 36.1], [5.41, 1.82, 36.09], [1.53, 1.83, 36.06], [5.25, 0.57, 34.41], [7.09, 9.68, 34.34], [3.38, 9.68, 34.24], [5.25, 5.8, 34.17], [5.25, 1.83, 32.52], [1.7, 1.81, 32.49], [3.35, 3.12, 32.48], [7.23, 3.06, 32.4], [5.4, 5.7, 30.72], [5.23, 0.47, 30.69], [3.56, 9.67, 30.66], [3.36, 4.46, 30.52], [7.13, 3.1, 28.94], [5.34, 7.21, 28.85], [5.33, 1.69, 28.77], [3.46, 2.98, 28.82], [3.47, 10.14, 27.45], [3.41, 4.83, 27.9], [5.25, 5.56, 27.27], [5.38, 0.63, 26.77]], "largest_force_eV_per_A": 0.078}, "notes_on_the_results": {"warnings": ["Y₃TaO₇'s bare levels, and so the dipole, are those of its partly filled plane, and may be far from a real surface's. So may the line-up, where the crystals hardly bond."]}, "run_times": ["structure search with the learned potential PET-MAD and D3 (206 atoms): 842 s on 16 vCPUs (AMD EPYC).", "r²SCAN+rVV10 potentials and edges of a bulk crystal in our DFT code, 2 runs (12 to 22 atoms): 11 to 15 s each on 16 vCPUs (AMD EPYC).", "HSE06 band edges of a bulk crystal in our DFT code (22 atoms): 13 s on 60 vCPUs (AMD EPYC).", "HSE06 band edges of a bulk crystal in our DFT code (12 atoms): 19 s on 16 vCPUs (AMD EPYC).", "r²SCAN+rVV10 relaxation of a slab in our DFT code, 5 runs (96 to 206 atoms): 72 to 1,722 s each on 16 vCPUs (AMD EPYC, Intel Xeon).", "r²SCAN+rVV10 single point of a slab in our DFT code, 5 runs (96 to 206 atoms): 75 to 1,203 s each on 16 vCPUs (AMD EPYC, Intel Xeon)."]}